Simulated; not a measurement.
{"title": "Ordered monolayers of R–SO₃H (R = octyl) on bare rutile TiO₂(110)", "method": "Plane-wave PAW DFT in VASP 6.6.1, at 0 K with no vibrations. rev-vdW-DF2 relaxed the structures, and r²SCAN+rVV10, optB88-vdW and BEEF-vdW are single points on those. The three vdW-DFs use VASP's recommended PAW datasets at 500 eV, and r²SCAN+rVV10 harder ones at 600 eV. The single points have real-space projectors, a dipole correction and on a metal a finer mesh of k-points than the relaxations. Smearing is Gaussian, of 0.15 eV on a metal and otherwise 0.03, and energies are extrapolated to none. At each density, rigid molecules with extended chains were packed from random starts, the learned potential PET-MAD-S with D3 relaxed and varied the best of those, and DFT relaxed the lowest few. The free molecule is the lowest of up to four conformers, with its chain extended. A second search on the potential began from the lowest arrangements of the heads and their protons that it had found with ethyl tails.", "known_errors": "This kind of calculation missed our marks against measured monolayers, each of which was compared at its measured density, or else at the one with the lowest energy per molecule. For 33 layers the change of work function was off by 0.5 to 0.6 eV (69 to 87%, by the functional), mostly too negative, which is about as poor as guessing one value. Only 8 of those were measured from a clean face, and there rev-vdW-DF2 was off by 0.4 eV (56%). The tilts of 22 were off by 23° (109%), mostly too large. The thicknesses of 13 were off by 18%, and the densities of 18 by 19%, both mostly too small. The energies are unchecked. A second, harder search of 55 random layers found a packing over 0.1 eV lower for 3 of them, by up to 0.3 eV (16%). It moved their changes of work function, which depend strongly on the packing, by about 0.14 eV (12%) on average, and by up to 1.6 eV. Finer k-points moved 16 layers' energies by at most 0.02 eV (0.3% on average). The layer is a perfect crystal with at most three molecules in its cell, on a flat face. So small a cell can space the heads unevenly, which overstates a layer's crowding. A real layer has disordered chains, domains and pinholes, and may rebuild the face, as thiolates do on Cu, Ag and Au by binding adatoms. The search started from the stated form of the head, with acidic protons free to move, so another form may be lower. No barrier to forming the layer, or to its falling apart, was calculated. The energies leave out the entropy that a gas loses on binding, and any solvent, so they don't by themselves say which density forms. ", "face": {"name": "bare rutile TiO₂(110)", "made": "The slab was cut from the bulk crystal, with 3 trilayers, of which the lowest is held. Its back has split water, which stands in for the crystal below. It keeps the lattice constants of r²SCAN+rVV10, and was relaxed again in each layer's own cell.", "caveat": "Binding on this face swings with the number of layers. On the bare slab, split water is bound about 0.1 eV (8%) more strongly than the mean for six and seven layers, and NH₃ within 2% of it. The slab's highest filled level lies in its lower half, about 0.3 eV inside the upper half's gap."}, "molecule": {"formula": "C₈H₁₈O₃S", "smiles": "OS(=O)(=O)CCCCCCCC", "R": "octyl"}, "equation": "R–SO₃H → RSO₃* + H*", "notation": "* marks what is on the face, and a negative energy is downhill from the clean face and the gas. The H* is on one of the face's anions. A tilt is from the face's normal, and the thickness runs from the clean face's highest atom to each molecule's highest, both other than H, and is averaged over the cell's molecules. The change of work function is that of the vacuum level over the face, against that under the slab. It leaves out band bending.", "layers": [{"molecules_per_nm²": 5.23, "area_per_molecule_Å²": 19.1, "molecules_in_the_cell": 2, "k_points": "3×3", "energy_of_the_equation_per_molecule_eV": {"rev-vdW-DF2": -2.07, "r²SCAN+rVV10": -2.26, "optB88-vdW": -2.5, "BEEF-vdW": -1.59}, "energy_per_area_in_rev-vdW-DF2_eV_per_nm²": -10.8, "change_of_work_function_eV": {"rev-vdW-DF2": -0.95, "r²SCAN+rVV10": -0.94, "optB88-vdW": -0.95, "BEEF-vdW": -0.86}, "tilt_of_each_tail_degrees": [22, 21], "thickness_Å": 12.2, "gauche_bonds_within_the_cell's_tails": 0, "each_molecule's_bonds_to_the_face_Å": ["O–Ti 2.07, O–Ti 2.10", "none"], "packings_relaxed_with_the_potential": 476, "DFT's_other_packings_above_it_eV_per_molecule": [0.02, 0.17], "notes_on_the_results": {"doubts": ["Not every molecule has a bond to the face, going by distances.", "Protons moved as it relaxed. In each cell the molecules have given 1 to the face, where by the equation they give 2. The values are of the relaxed structure."]}}, {"molecules_per_nm²": 3.49, "area_per_molecule_Å²": 28.7, "molecules_in_the_cell": 2, "k_points": "2×3", "energy_of_the_equation_per_molecule_eV": {"rev-vdW-DF2": -2.47, "r²SCAN+rVV10": -2.71, "optB88-vdW": -2.91, "BEEF-vdW": -1.95}, "energy_per_area_in_rev-vdW-DF2_eV_per_nm²": -8.6, "change_of_work_function_eV": {"rev-vdW-DF2": -0.59, "r²SCAN+rVV10": -0.56, "optB88-vdW": -0.59, "BEEF-vdW": -0.48}, "tilt_of_each_tail_degrees": [48, 52], "thickness_Å": 8.6, "gauche_bonds_within_the_cell's_tails": 0, "each_molecule's_bonds_to_the_face_Å": ["O–Ti 1.88", "O–Ti 2.11, O–Ti 2.17"], "packings_relaxed_with_the_potential": 480, "DFT's_other_packings_above_it_eV_per_molecule": [0.01, 0.09]}, {"molecules_per_nm²": 2.61, "area_per_molecule_Å²": 38.3, "molecules_in_the_cell": 1, "k_points": "3×3", "energy_of_the_equation_per_molecule_eV": {"rev-vdW-DF2": -2.73, "r²SCAN+rVV10": -3.02, "optB88-vdW": -3.13, "BEEF-vdW": -2.2}, "energy_per_area_in_rev-vdW-DF2_eV_per_nm²": -7.1, "change_of_work_function_eV": {"rev-vdW-DF2": -1.09, "r²SCAN+rVV10": -1.09, "optB88-vdW": -1.09, "BEEF-vdW": -0.99}, "tilt_of_each_tail_degrees": [61], "thickness_Å": 6.9, "gauche_bonds_within_the_cell's_tails": 0, "each_molecule's_bonds_to_the_face_Å": ["O–Ti 2.06, O–Ti 2.13"], "packings_relaxed_with_the_potential": 239, "DFT's_other_packings_above_it_eV_per_molecule": [0.01, 0.03]}], "between_the_densities": {"molecules_per_nm²_with_the_lowest_energy_per_molecule": {"rev-vdW-DF2": 2.61, "r²SCAN+rVV10": 2.61, "optB88-vdW": 2.61, "BEEF-vdW": 2.61}, "one_density_is_within_0.05_eV_of_the_lowest_in_every_method": true, "energy_of_each_added_molecule_eV": {"from 2.61 to 3.49 per nm²": {"rev-vdW-DF2": -1.7, "r²SCAN+rVV10": -1.8, "optB88-vdW": -2.2, "BEEF-vdW": -1.2}, "from 3.49 to 5.23 per nm²": {"rev-vdW-DF2": -1.3, "r²SCAN+rVV10": -1.4, "optB88-vdW": -1.7, "BEEF-vdW": -0.9}}, "note": "An added molecule's energy is a small difference between two layers, which magnifies their errors several times."}, "structure_of_one_layer": {"molecules_per_nm²": 3.49, "cell_Å": [[-8.591, 1.743, 0.0], [1.449, -6.973, 0.0], [0.0, 0.0, 42.0]], "atoms_Å": ["O -8.49 1.58 1.39 held", "H -6.45 -4.73 1.00 held", "O -4.30 0.87 2.00 held", "H -3.32 -5.46 1.43 held", "Ti -4.76 -3.49 3.27 held", "Ti -1.66 -5.23 3.27 held", "O -1.94 0.15 3.27 held", "O -2.82 -3.64 3.27 held", "O -4.30 0.87 4.54 held", "O -8.58 1.73 5.30", "Ti -4.28 0.88 6.57", "Ti -3.53 -2.59 6.60", "O -2.39 -4.22 6.55", "O -0.89 -6.26 6.55", "O -8.58 1.75 7.86", "O -4.25 0.86 8.53", "Ti -8.58 1.75 9.74", "Ti -1.60 -5.20 9.96", "O -1.93 0.14 9.92", "O -2.82 -3.65 9.88", "O -4.33 0.85 11.11", "O -4.66 -3.65 1.39 held", "H -4.07 -2.98 1.00 held", "O -0.47 -4.36 2.00 held", "H -0.94 -3.72 1.43 held", "Ti -2.38 -1.74 3.27 held", "Ti 0.72 -3.49 3.27 held", "O -6.70 -3.33 3.27 held", "O -0.44 -1.90 3.27 held", "O -0.47 -4.36 4.54 held", "O -4.74 -3.49 5.30", "Ti -0.46 -4.37 6.63", "Ti -1.20 -0.90 6.60", "O -0.01 -2.47 6.56", "O -7.11 -2.78 6.55", "O -4.75 -3.50 7.85", "O -0.48 -4.35 8.56", "Ti -4.75 -3.48 9.74", "Ti -7.89 -1.79 9.96", "O -6.69 -3.31 9.78", "O -0.41 -1.88 9.90", "O -0.45 -4.36 11.11", "O -2.28 -1.90 1.39 held", "H -1.69 -1.24 1.00 held", "O -6.68 -0.87 2.00 held", "H -7.15 -0.23 1.43 held", "Ti 0.00 0.00 3.27 held", "Ti -5.49 0.00 3.27 held", "O -4.32 -1.59 3.27 held", "O -5.20 -5.38 3.27 held", "O -6.68 -0.87 4.54 held", "O -2.36 -1.75 5.32", "Ti -6.67 -0.89 6.57", "Ti -5.93 -4.37 6.46", "O -6.22 1.02 6.56", "O -4.72 -1.03 6.55", "O -2.36 -1.75 7.89", "O -6.67 -0.89 8.53", "Ti -2.35 -1.76 10.02", "Ti -5.46 -0.03 9.66", "O -4.30 -1.60 9.85", "O -5.19 -5.40 9.81", "O -6.63 -0.87 11.11", "O -10.97 -0.08 11.90", "S -10.77 -0.07 13.44", "O -11.71 -0.99 14.05", "O -9.36 -0.24 13.75", "C -11.28 1.60 13.83", "C -11.22 1.91 15.32", "C -11.61 3.37 15.57", "C -11.59 3.78 17.04", "C -11.92 5.27 17.21", "C -11.92 5.75 18.66", "C -12.24 7.24 18.78", "C -12.29 7.75 20.22", "H -10.62 2.26 13.23", "H -12.30 1.69 13.44", "H -10.20 1.71 15.71", "H -11.90 1.23 15.87", "H -12.62 3.56 15.14", "H -10.93 4.03 14.99", "H -10.60 3.57 17.48", "H -12.32 3.17 17.61", "H -12.90 5.48 16.75", "H -11.19 5.87 16.63", "H -12.67 5.17 19.25", "H -10.94 5.55 19.13", "H -11.49 7.82 18.21", "H -13.21 7.44 18.29", "H -12.52 8.83 20.26", "H -13.07 7.23 20.80", "H -11.33 7.59 20.74", "O -4.88 -5.81 12.86", "S -5.70 -4.62 12.59", "O -4.93 -3.59 11.83", "O -6.97 -4.96 11.90", "C -6.07 -3.92 14.19", "C -6.47 -2.45 14.22", "C -6.46 -1.99 15.68", "C -6.70 -0.49 15.87", "C -6.68 -0.07 17.34", "C -6.96 1.42 17.55", "C -6.95 1.84 19.02", "C -7.30 3.32 19.21", "H -6.82 -4.60 14.61", "H -5.11 -4.06 14.72", "H -7.46 -2.29 13.76", "H -5.73 -1.87 13.64", "H -5.48 -2.26 16.13", "H -7.23 -2.55 16.26", "H -7.67 -0.21 15.41", "H -5.93 0.08 15.31", "H -5.69 -0.32 17.78", "H -7.43 -0.66 17.90", "H -6.22 2.02 16.99", "H -7.95 1.67 17.11", "H -7.67 1.22 19.58", "H -5.95 1.63 19.45", "H -7.27 3.61 20.28", "H -6.59 3.97 18.67", "H -8.31 3.54 18.83", "H -4.87 1.17 11.88", "H -6.79 -0.30 11.91"]}, "run_times": ["rev-vdW-DF2 relaxation of a molecule in VASP, with the learned potential PET-MAD-S choosing the steps, 2 runs (30 atoms): 287 to 395 s each on 32 vCPUs (AMD EPYC).", "single points of a molecule in VASP, in rev-vdW-DF2, optB88-vdW, BEEF-vdW (30 atoms): 355 s on 32 vCPUs (AMD EPYC).", "single points of a molecule in VASP, in r²SCAN+rVV10 (30 atoms): 346 s on 32 vCPUs (AMD EPYC).", "search over packings with the learned potential PET-MAD-S and D3, 12 runs (66 to 123 atoms): 638 to 1,567 s each on 32 vCPUs (AMD EPYC, Intel Xeon).", "rev-vdW-DF2 relaxation in VASP, with the learned potential PET-MAD-S choosing the steps, 12 runs (63 to 123 atoms): 629 to 8,013 s each on 32 vCPUs (AMD EPYC, Intel Xeon).", "rev-vdW-DF2 relaxation in VASP, with the learned potential PET-MAD-S choosing the steps, 4 runs (42 atoms): 548 to 1,142 s each on 16 vCPUs (AMD EPYC, Intel Xeon).", "single points in VASP, in rev-vdW-DF2, optB88-vdW, BEEF-vdW, 4 runs (63 to 123 atoms): 410 to 851 s each on 32 vCPUs (AMD EPYC, Intel Xeon).", "single points in VASP, in r²SCAN+rVV10, 5 runs (42 to 123 atoms): 689 to 2,686 s each on 32 vCPUs (AMD EPYC, Intel Xeon).", "single points in VASP, in rev-vdW-DF2, with spin, 3 runs (72 to 123 atoms): 370 to 931 s each on 32 vCPUs (AMD EPYC).", "single points in VASP, in rev-vdW-DF2, optB88-vdW, BEEF-vdW (42 atoms): 627 s on 16 vCPUs (AMD EPYC).", "search over packings with the learned potential PET-MAD-S and D3, 6 runs (54 to 72 atoms): 268 to 551 s each on 16 vCPUs (AMD EPYC, Intel Xeon)."]}